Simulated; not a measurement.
{"property": "local vibrational modes of a defect", "host": "hexagonal La₂O₃", "formula": "La2O3", "defect": "N on a site of O paired with N on a site of O", "symbol": "N_O–N_O", "charge": "+3", "space_group_of_the_host": "P-3m1", "series": ["Local modes of N on a site of O paired with another defect, in hexagonal La₂O₃", "Local modes of N_O–N_O in hexagonal La₂O₃, by charge", "Local modes of N_O–N_O(+3) across hosts"], "method": "Every value is calculated by DFT, and not measured, in the plane-wave PAW program VASP 6.6.1, and is in the meta-GGA r²SCAN unless it's under another method's name. The cell has 70 sites, on the lattice of r²SCAN in our DFT code, with one mean-value k-point, a cutoff of 500 eV and the PAW files La_GW, N_GW_new and O_GW_new. Its charge has a uniform background, and its forces no correction for that. Each run began with a rough one in PBEsol, from neutral atoms, whose mismatch in charge can set off a BRMIX warning there. The form and spin that it starts from were the lowest at this charge in HSE06, in a search of many sites, shapes and spins in our DFT code, on an earlier build, in which this charge is stable for some Fermi levels. That leaves out states whose carrier spreads into the host's bands. Such a search misses a lower form in about 4% of cases. r²SCAN relaxed that start, and moved each light atom (N#2 and N#1) by ±0.02 Å along three axes. The other force constants began as the perfect supercell's in r²SCAN, with guessed springs for new bonds. Those that a local mode needs were then calculated, by further moves along it, until at least 95% of it lay along calculated moves. That analysis is by our own code. To compare methods, the screened hybrid HSE06 and the GGAs PBEsol and RPBE were each set to relax the defect in that cell, and to move it there along the highest of those modes, up to three (only the highest of a degenerate set), allowing for a small change in their shape. All keep that one lattice. Each method's own would change its values. There is no dispersion term, spin–orbit coupling, temperature or zero-point expansion of the lattice.", "lab_check": "For modes of heavier atoms, r²SCAN passed a check against 45 measured lines in semiconductors, with none in an oxide. It found no mode for one. Its harmonic values of the rest were 2.0% off on average and 9% at worst, and its changes between defects in one host were 8% off, with the right sign in 269 of the 270 that were over 3%. HSE06 was about 2% off, and PBEsol and RPBE 3 to 4% too low. Over both H and heavier atoms, 45 isotope shifts were 4.6% off. Most of the measured lines were read in abstracts, reviews and tables, and no mode in a gap of the host's bands was among them.", "known_error": "In 95 defects in oxides, nitrides and other crystals with wide gaps, a cell of about twice this size changed local modes by 0.5% on average and 2.6% at most, but for one that relaxed otherwise. A 2×2×2 k-mesh changed those of about 120 defects by 0.2% on average and 3% at most. Harder PAW files at 950 eV changed 115 defects' modes by 0.5% on average and 7% at most. Moving every atom changed three defects' by at most 0.2%. A mode near a band's edge can count as local in one cell and not in another, and one can be missed if it's weakly localised, above all in a gap, or if it lies mostly on a displaced neighbour. Under 1,000 cm⁻¹ HSE06's values, which come from its forces, are now and then rough. ", "definitions": "A local mode here lies outside the perfect crystal's phonon bands (over 1% above their top, or in a gap and 2.5% clear of them), and has at least 30% of its kinetic energy on the light atoms and their neighbours. The defect's other atoms may have modes of their own, which are given apart, and only where they were calculated and lie over 2% above the bands. The point group is that of the atoms within about 3 Å of the defect, to 0.05 Å. Modes that it makes degenerate are given as one, at their mean, since the cell's shape and its k-points can split them, and can lower the point group too. Wavenumbers are harmonic unless they're called anharmonic, and are for each element's commonest isotope. Whether a mode shows in infrared absorption or Raman scattering isn't calculated. A light atom's force constants and own wavenumbers are with every other atom held, along its three principal axes, and aren't lines of a spectrum. Its quartiles are those of the wavenumbers among which its kinetic energy along that axis is shared once all atoms move. Inside the host's bands these are rough, since they rest mostly on the perfect crystal's force constants, and are no sharp lines. A small v is a vacancy.", "structure_in_r²SCAN": {"shape": "One N lies 0.86 Å from a 4-fold site of O, with 1 N at 1.18 Å, 4 La at 2.58 to 3.01 Å and 4 O at 2.84 to 3.33 Å. One N lies 0.86 Å from a 4-fold site of O, with 1 N at 1.18 Å, 4 La at 2.59 to 3.00 Å and 4 O at 2.84 to 3.33 Å. Those two atoms are 1.18 Å apart. Of the host's other atoms, these have drawn together: La–O from 3.68 to 3.03 Å and O–La from 3.68 to 3.03 Å.", "point_group": "C2h", "atoms_Å": {"N#1": "0.000 0.000 0.000", "N#2": "0.878 0.457 0.637", "La#3": "-0.777 -0.497 2.415", "La#4": "1.655 0.952 -1.779", "La#5": "3.432 -0.375 1.887", "La#6": "-2.555 0.830 -1.251", "La#7": "1.435 3.119 1.910", "La#8": "-0.556 -2.665 -1.274"}, "largest_force_left_eV/Å": 0.01}, "electrons_in_r²SCAN": {"net_spin_μB": 1, "moments_in_the_atoms'_spheres_μB": {"N#1": 0.28, "N#2": 0.28}, "least_gap_within_one_spin_at_the_k_point_eV": 1.26, "energies_of_other_net_spins_above_it_unrelaxed_eV": {"3 μB": 3.16}}, "top_of_the_host's_phonon_bands_in_r²SCAN": "552 cm⁻¹, from the force constants of a perfect cell of 120 sites. Those lack the long-range field of the longest longitudinal optical waves, which may lie higher, or in a gap. Without that field a gap among the optical bands can also close, and a mode in it then isn't listed.", "local_modes": [{"r²SCAN_wavenumber_cm⁻¹": 1884, "degeneracy": 1, "lies": "241% above the host's phonon bands", "motion": "It mainly stretches N#1–N#2.", "shares_of_its_kinetic_energy": {"N#1": 0.5, "N#2": 0.5}, "moves_for_a_longest_of_1": {"N#1": "-0.75 -0.39 -0.54", "N#2": "0.75 0.39 0.54"}, "changes_of_bonds_with_those_moves": {"N#1–N#2": 2.0, "N#2–La#4": 0.2, "N#2–La#3": 0.25, "N#2–La#5": -0.76, "N#2–La#7": -0.71, "N#1–La#3": 0.2, "N#1–La#4": 0.25, "N#1–La#6": -0.76, "N#1–La#8": -0.71}, "direction_of_N#2's_move": "58° from the c axis", "isotopes_in_r²SCAN": [{"change": "¹⁵N in place of ¹⁴N at N#2 and N#1", "wavenumber_cm⁻¹": 1821, "shift_cm⁻¹": -63.7}], "by_method_cm⁻¹": {"r²SCAN": 1884, "HSE06": 1982, "PBEsol": 1840, "RPBE": 1822}, "methods'_range_as_%_of_their_mean": 8.5}], "light_atoms_in_r²SCAN": [{"atom": "N#2", "neighbours_Å": {"N#1": 1.177, "La#4": 2.586, "La#3": 2.61, "La#5": 2.963, "La#7": 3.003}, "principal_axes": [{"axis": "-0.75 -0.39 -0.53", "force_constant_eV/Å²": 92.0, "own_wavenumber_cm⁻¹": 1337, "quartiles_cm⁻¹": [130, 1880, 1880]}, {"axis": "-0.46 -0.27 0.85", "force_constant_eV/Å²": 7.86, "own_wavenumber_cm⁻¹": 391, "quartiles_cm⁻¹": [380, 390, 400]}, {"axis": "-0.47 0.88 0.02", "force_constant_eV/Å²": 2.18, "own_wavenumber_cm⁻¹": 206, "quartiles_cm⁻¹": [140, 190, 230]}]}, {"atom": "N#1", "neighbours_Å": {"N#2": 1.177, "La#3": 2.585, "La#4": 2.609, "La#6": 2.963, "La#8": 3.006}, "principal_axes": [{"axis": "-0.75 -0.39 -0.53", "force_constant_eV/Å²": 92.0, "own_wavenumber_cm⁻¹": 1336, "quartiles_cm⁻¹": [130, 540, 1880]}, {"axis": "-0.46 -0.27 0.85", "force_constant_eV/Å²": 7.87, "own_wavenumber_cm⁻¹": 391, "quartiles_cm⁻¹": [380, 390, 400]}, {"axis": "-0.47 0.88 0.02", "force_constant_eV/Å²": 2.17, "own_wavenumber_cm⁻¹": 205, "quartiles_cm⁻¹": [140, 180, 230]}]}], "bonds_by_method_Å": {"N#1–N#2": {"r²SCAN": 1.177, "HSE06": 1.169, "PBEsol": 1.183, "RPBE": 1.188}}, "host_crystal": {"primitive_cell_Å": ["3.9352 0.0000 0.0000", "-1.9676 3.4080 0.0000", "0.0000 0.0000 6.1270"], "supercell_matrices": {"70 sites": [[2, -1, 0], [-1, -3, -1], [1, 3, -1]]}}, "run_times": ["r²SCAN relaxation, force constants and local modes, in VASP, in the small cell (70 atoms): 8,051 s on 16 vCPUs (AMD EPYC).", "HSE06 relaxation and displacements, in VASP, in the small cell (70 atoms): 6,958 s on 32 vCPUs (AMD EPYC).", "PBEsol relaxation and displacements, in VASP, in the small cell (70 atoms): 3,404 s on 16 vCPUs (AMD EPYC).", "RPBE relaxation and displacements, in VASP, in the small cell (70 atoms): 1,966 s on 16 vCPUs (AMD EPYC).", "r²SCAN single point at another spin, in VASP, in the small cell (70 atoms): 699 s on 16 vCPUs (AMD EPYC)."]}